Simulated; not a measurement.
{"formula": "AuGa", "space_group": "Pnma", "property": "Bader charges", "method": {"name": "r²SCAN, with Bader's analysis of the density", "program": "our DFT code", "known_error": "In our tests on over 100 crystals, our DFT code's and VASP's mean charges of an element differed by 0.01 e in the median, and by about 0.3 e at most, in perchlorates, where our DFT code's match a calculation with all the electrons."}, "notes": ["A Bader charge is not an oxidation state: in a salt it's usually smaller, and in an alloy it also counts how the atoms share the space.", "Our own script averages the atoms' charges, and gives any maximum of the density on a bond between two like atoms of a non-metal or metalloid to those atoms.", "Electrons between the atoms, as in an electride, count as an atom's unless the density has a maximum there.", "The values leave out spin–orbit coupling."], "values": {"mean_charges_e": {"Au": -0.66, "Ga": 0.66}, "mean_basin_volumes_Å3": {"Au": 21.6, "Ga": 13.9}}, "structure": {"cell": {"a": 6.117, "b": 3.658, "c": 6.344}, "sites": [["Au", "4c", 0.0047, 0.25, 0.1883], ["Ga", "4c", 0.1789, 0.25, 0.5761]], "relaxed_in": "r²SCAN", "starting_structure": "a guess, made by putting other elements into another crystal's structure, and relaxing or resizing it with learned potentials"}, "ground_state": {"method": "r²SCAN", "program": "our DFT code", "energy_above_hull_meV_per_atom": 0, "magnetic_order": "none"}, "notes_on_the_results": {"notes": ["The remaining notes are on the crystal's structure and ground state.", "The crystal's relaxation began in space group P2_1/m with 8 atoms in the primitive cell, and ended within 0.03 Å of the higher symmetry of space group Pnma."]}, "run_times": {"this_property": ["Our DFT code, r²SCAN single point with Bader charges (8 atoms, 600 k-points): 33 s on 4 vCPUs (AMD EPYC)."]}}